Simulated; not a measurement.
{"material": "I-42d ZnSnSb₂(100) on I-42d CuAlTe₂(110)", "family": "junctions of semiconductors and insulators", "design": {"substrate": "CuAlTe2", "film": "ZnSnSb2", "fit": 1}, "method": "One abrupt interface between two stoichiometric slabs in vacuum, at 0 K, with the film strained to the substrate. Indices are on the axes of each space group's standard setting. Each crystal was relaxed beforehand in r²SCAN+rVV10 in VASP. The learned potential PET-MAD ranked its faces and endings, and with D3 chose the arrangement, and but for magnetic metals and some other magnets set the film's thinning and inner displacements and each slab's far face, which DFT holds as they are. r²SCAN+rVV10 in our DFT code (PAW, 480 eV, dipole correction) relaxed up to 6 Å on each side of the interface, and the same atoms of each slab alone, for up to three pairs of endings. The values are those of the pair with the highest work of separation less the cost of its two cuts, which is the potential's less what the bare slabs gain in DFT. Band edges are those of the unstrained bulk crystals in HSE06, plus any spin–orbit shift from r²SCAN in VASP, lined up by the atoms' potentials in each slab's middle, and followed to the interface along any field there.", "check_against_measurements": {"summary": "The valence offsets were compared with published measurements on 103 pairs, whatever face was measured, and the conduction offsets on 40, many of them derived from measured gaps. They were 0.91 and 0.93 eV off (root mean square). Half of the valence offsets were within 0.38 eV, but 19 missed by over 1 eV, and the worst by 3.9 eV. Sorted afterwards, those with a face that is said to be made neutral by a partly filled plane, or with a warning of a field, did no better than predicting no change, and those with a gap of over 6 eV were about 1.2 eV off. The work and the dipole are unchecked. About a fifth of the library was added after this comparison: most of its magnets, ordered alloys and semimetals, every crystal of over 24 atoms, and those with Pr, Nd or a noble gas.", "properties": {"valence offset": {"bar": "missed, with a mean error in a change of 0.92 eV, against a bar of 0.35 and 1.76 for predicting no change", "least_change_taken_as_resolved": "0.95 eV"}, "conduction offset": {"bar": "missed, with a mean error in a change of 0.70 eV, against a bar of 0.35 and 1.42 for predicting no change", "least_change_taken_as_resolved": "0.95 eV"}}}, "warnings": ["Nothing tests how far the two crystals would react in time, or whether this interface could be grown. Other faces, endings or oxygen contents can give very different values."], "caution": "Some of these results are doubtful; see the notes after them.", "substrate": {"formula": "CuAlTe2", "space_group": "I-42d", "lattice_lengths_A": [6.017, 6.017, 11.96], "face": "(110)", "cells_in_the_ending": 1, "outer_planes_before_relaxing": "CuAlTe₂, CuAlTe₂ at 2.2 Å", "on_the_relaxed_bare_face": "each element's outermost atom lies at a depth of 0.0 Å for Te, 1.0 Å for Cu and 1.1 Å for Al", "hse06_gap_eV": 2.11, "r2scan_rvv10_gap_without_spin_orbit_coupling_eV": 1.69, "spin_orbit_coupling_included": true, "bare_ionisation_energy_eV": 5.33, "bare_electron_affinity_eV": 3.21}, "film": {"formula": "ZnSnSb2", "space_group": "I-42d", "lattice_lengths_A": [6.287, 6.287, 12.616], "face": "(100)", "cells_in_the_ending": 1, "outer_planes_before_relaxing": "Sb₂, Zn₂Sn₂ at 1.7 Å (the cut goes through a plane of Sb₃, and leaves it partly filled, with Sb₂)", "on_the_relaxed_bare_face": "each element's outermost atom lies at a depth of 0.0 Å for Sb, 1.7 Å for Sn and 1.9 Å for Zn", "note": "The lattice lengths are the unstrained crystal's, and the bare levels the strained film's.", "hse06_gap_eV": 0.36, "r2scan_rvv10_gap_without_spin_orbit_coupling_eV": 0.23, "spin_orbit_coupling_included": true, "bare_ionisation_energy_eV": 4.45, "bare_electron_affinity_eV": 4.09}, "fit": "2 cells of ZnSnSb₂(100) on 3 of CuAlTe₂(110), with [010] along [001], in 152.7 Å² and 220 atoms; the film is strained by +1.2% and −4.9% in the plane and +2.1% along its normal", "values": {"valence_offset_eV": 0.53, "conduction_offset_eV": -1.22, "work_of_separation_J_per_m2": 0.35, "shortest_distance_across_A": 2.49, "interface_dipole_eV": -0.34, "alignment": "straddling (type I), with the lower conduction edge in ZnSnSb₂ and the higher valence edge in ZnSnSb₂"}, "standard_errors": {}, "definitions": {"valence_offset_eV": "The film's valence edge less the substrate's.", "conduction_offset_eV": "The film's conduction edge less the substrate's.", "work_of_separation_J_per_m2": "The energy to part the interface into two relaxed slabs, with the film still strained.", "shortest_distance_across_A": "The shortest distance between an atom of the substrate and one of the film.", "interface_dipole_eV": "How far joining raises the film's levels against the substrate's, from where a common vacuum level puts them."}, "search": ["the learned potential PET-MAD, with D3's dispersion, relaxed 32 placings, and has a work of separation of 0.37 J/m² for this one", "CuAlTe₂ ends, before relaxing and in one cell of its face, in CuAlTe₂, CuAlTe₂ at 2.2 Å", "ZnSnSb₂ ends, before relaxing and in one cell of its face, in Sb₂, Zn₂Sn₂ at 1.7 Å (the cut goes through a plane of Sb₃, and leaves it partly filled, with Sb₂)"], "other_endings": [], "bonding": "shortest distance across 2.49 Å (Zn–Al, the film's atom first); contacts within 1.17 times their covalent radii and 0.7 Å of both atoms' shortest: Zn–Al 0.7 per nm² at 2.49 Å, Sb–Cu 0.7 per nm² at 2.52 Å, Sb–Al 1.3 per nm² at 2.67–2.80 Å, Sb–Te 1.3 per nm² at 2.83–2.92 Å", "structure": {"cell_A": [[-9.745, 6.934, 0.0], [-2.527, -13.868, 0.0], [0.0, 0.0, 56.0]], "symbols": "Te Cu Al Te Te Cu Al Te Te Cu Al Te Te Cu Al Te Te Cu Al Te Te Cu Al Te Te Cu Al Te Te Cu Al Te Te Cu Al Te Te Cu Al Te Te Cu Al Te Te Cu Al Te Te Cu Al Te Te Cu Al Te Te Cu Al Te Te Cu Al Te Te Cu Al Te Te Cu Al Te Te Cu Al Te Te Cu Al Te Te Cu Al Te Te Cu Al Te Te Cu Al Te Te Cu Al Te Te Cu Al Te Te Cu Al Te Te Cu Al Te Sb Sb Zn Zn Sn Sn Sb Sb Sb Sb Zn Zn Sn Sn Sb Sb Sb Sb Zn Zn Sn Sn Sb Sb Sb Sb Zn Zn Sn Sn Sb Sb Sb Sb Zn Zn Sn Sn Sb Sb Sb Sb Zn Zn Sn Sn Sb Sb Sb Sb Zn Zn Sn Sn Sb Sb Sb Sb Zn Zn Sn Sn Sb Sb Sb Sb Zn Zn Sn Sn Sb Sb Sb Sb Zn Zn Sn Sn Sb Sb Sb Sb Zn Zn Sn Sn Sb Sb Sb Sb Zn Zn Sn Sn Sb Sb Sb Sb Zn Zn Sn Sn Sb Sb Sb Sb Zn Zn Sn Sn Sb Sb", "substrate_atoms": 108, "positions_from_the_learned_potential_A": [[-2.59, -0.85, 7.53], [-7.74, 0.31, 8.23], [-3.06, -3.29, 8.32], [-5.02, -4.37, 7.19], [-6.12, -0.93, 9.71], [-5.78, -3.54, 9.49], [-3.69, 0.07, 9.7], [-1.09, -4.25, 9.72], [-4.88, -4.34, 11.78], [-2.44, -3.46, 11.77], [-7.35, -0.03, 11.83], [-2.49, -0.88, 11.86], [-1.27, -4.36, 13.91], [-3.67, -0.0, 13.94], [-6.14, -3.47, 13.94], [-6.1, -0.84, 13.98], [-2.43, -0.84, 16.03], [-7.34, -0.0, 16.07], [-2.47, -3.47, 16.07], [-4.94, -4.36, 16.11], [-6.14, -0.9, 18.16], [-6.14, -3.47, 18.2], [-3.67, -0.0, 18.2], [-1.23, -4.3, 18.24], [-5.0, -4.34, 20.35], [-2.62, -3.45, 20.2], [-7.35, -0.03, 20.32], [-2.44, -0.89, 20.3], [-1.29, -4.39, 22.14], [-3.77, 0.07, 22.26], [-6.16, -3.59, 22.63], [-6.11, -0.93, 22.45], [-2.49, -0.96, 24.19], [-5.4, -6.85, 24.15], [-2.32, -3.59, 24.41], [-4.84, -4.4, 24.78], [-7.52, -7.78, 7.53], [-2.93, -13.56, 8.23], [-5.47, 3.65, 8.32], [-7.43, 2.57, 7.19], [-8.53, 6.0, 9.71], [-8.18, 3.4, 9.49], [-8.62, -6.86, 9.7], [-6.03, -11.19, 9.72], [-7.28, 2.6, 11.78], [-7.37, -10.4, 11.77], [-0.01, -0.03, 11.83], [-7.42, -7.82, 11.86], [-3.68, 2.57, 13.91], [-8.6, -6.93, 13.94], [-8.54, 3.47, 13.94], [-11.03, -7.77, 13.98], [-7.36, -7.77, 16.03], [-9.75, 6.93, 16.07], [-4.87, 3.47, 16.07], [-7.35, 2.57, 16.11], [-8.55, 6.04, 18.16], [-8.54, 3.47, 18.2], [-8.6, -6.93, 18.2], [-6.16, -11.24, 18.24], [-7.25, 2.6, 20.19], [-7.4, -10.3, 20.28], [-12.24, -6.88, 20.31], [-7.46, -7.75, 20.45], [-6.14, -11.26, 22.3], [-8.46, -6.92, 22.77], [-8.6, 3.53, 22.23], [-10.98, -7.72, 22.44], [-7.54, -7.86, 25.02], [-7.9, 0.05, 23.89], [-7.43, -10.36, 24.39], [-7.35, 2.53, 24.26], [-9.93, -0.85, 7.53], [-5.34, -6.63, 8.23], [-10.4, -3.29, 8.32], [-2.62, -11.3, 7.19], [-3.71, -7.87, 9.71], [-3.37, -10.47, 9.49], [-1.28, -6.86, 9.7], [-8.43, -4.25, 9.72], [-2.47, -11.27, 11.78], [-9.78, -3.46, 11.77], [-4.94, -6.97, 11.83], [-9.83, -0.88, 11.86], [-8.61, -4.36, 13.91], [-11.01, -0.0, 13.94], [-3.73, -10.4, 13.94], [-3.69, -7.77, 13.98], [-9.77, -0.84, 16.03], [-4.93, -6.93, 16.07], [-9.81, -3.47, 16.07], [-2.53, -11.3, 16.11], [-3.74, -7.83, 18.16], [-3.73, -10.4, 18.2], [-11.01, -0.0, 18.2], [-8.57, -4.3, 18.24], [-2.45, -11.2, 20.32], [-9.7, -3.57, 20.49], [-4.95, -6.97, 20.35], [-9.8, -0.96, 20.34], [-8.68, -4.31, 22.78], [-10.93, -0.01, 22.44], [-3.66, -10.43, 22.56], [-3.68, -7.78, 22.51], [-10.12, -0.58, 24.78], [-0.14, 0.06, 24.43], [-9.96, -3.19, 24.98], [-2.68, -11.26, 24.85], [-10.1, 3.26, 48.76], [-2.37, 0.42, 48.81], [-5.2, -5.36, 46.65], [-4.54, -11.6, 46.97], [-1.41, -1.59, 47.04], [-5.38, -2.65, 47.07], [-7.26, -6.91, 45.86], [-2.91, -5.9, 45.52], [-8.93, 6.01, 45.44], [-3.49, -1.81, 45.17], [-3.82, 0.45, 43.89], [-3.19, -3.96, 43.82], [-7.56, -4.77, 43.96], [-11.8, -5.54, 43.91], [-1.08, -3.49, 42.45], [-1.82, 0.95, 42.29], [-5.22, -4.46, 42.29], [-4.78, -8.69, 42.13], [-5.08, -6.52, 40.69], [-4.48, -10.85, 40.69], [-1.37, -1.32, 40.68], [-5.66, -2.19, 40.68], [-7.21, -6.95, 39.24], [-3.08, -5.98, 39.08], [-8.83, 5.94, 39.08], [-3.52, -1.75, 38.92], [-3.81, 0.42, 37.48], [-3.22, -3.92, 37.48], [-7.51, -4.79, 37.48], [-11.8, -5.65, 37.48], [-1.08, -3.49, 36.04], [-1.82, 0.95, 35.87], [-5.22, -4.46, 35.88], [-4.78, -8.69, 35.71], [-5.08, -6.52, 34.27], [-4.48, -10.85, 34.27], [-1.37, -1.32, 34.27], [-5.66, -2.19, 34.27], [-7.21, -6.95, 32.83], [-3.08, -5.98, 32.66], [-8.83, 5.94, 32.67], [-3.52, -1.75, 32.5], [-3.82, 0.42, 31.1], [-3.37, -3.91, 31.13], [-7.52, -4.8, 31.01], [-11.61, -5.62, 31.08], [-1.17, -3.49, 29.86], [-1.71, 1.05, 29.68], [-5.31, -4.11, 29.39], [-4.68, -8.59, 29.21], [-4.22, -6.17, 28.36], [-4.75, -10.9, 28.05], [-1.52, -1.27, 28.18], [-6.45, -2.04, 27.67], [-9.14, 5.57, 26.4], [-3.92, -0.7, 26.62], [-5.22, -0.21, 48.76], [-7.25, 3.89, 48.81], [-10.07, -1.89, 46.65], [-9.41, -8.14, 46.97], [-6.28, 1.88, 47.04], [-10.25, 0.82, 47.07], [-2.39, -10.38, 45.86], [-7.78, -2.43, 45.52], [-4.06, 2.55, 45.44], [-8.37, 1.66, 45.17], [-8.69, 3.92, 43.89], [-8.06, -0.49, 43.82], [-2.69, -8.24, 43.96], [-6.93, -9.01, 43.91], [-5.95, -0.02, 42.45], [-6.69, 4.42, 42.29], [-10.09, -0.99, 42.29], [-9.66, -5.22, 42.13], [-9.95, -3.05, 40.69], [-9.36, -7.38, 40.69], [-6.25, 2.15, 40.68], [-10.54, 1.28, 40.68], [-2.34, -10.42, 39.24], [-7.95, -2.52, 39.08], [-3.95, 2.48, 39.08], [-8.39, 1.72, 38.92], [-8.68, 3.88, 37.48], [-8.09, -0.45, 37.48], [-2.64, -8.25, 37.48], [-6.93, -9.12, 37.48], [-5.95, -0.02, 36.04], [-6.69, 4.42, 35.87], [-10.09, -0.99, 35.88], [-9.66, -5.22, 35.71], [-9.95, -3.05, 34.27], [-9.36, -7.38, 34.27], [-6.25, 2.15, 34.27], [-10.54, 1.28, 34.27], [-2.34, -10.42, 32.83], [-7.95, -2.52, 32.66], [-3.95, 2.48, 32.67], [-8.39, 1.72, 32.5], [-8.65, 3.89, 31.09], [-8.1, -0.46, 31.04], [-2.48, -8.27, 31.0], [-6.85, -9.1, 31.04], [-5.93, -0.05, 29.67], [-6.6, 4.24, 29.53], [-10.0, -0.97, 29.24], [-9.61, -5.2, 29.11], [-9.57, -3.04, 27.45], [-9.75, -7.63, 28.07], [-6.79, 1.95, 27.85], [-1.62, -5.65, 28.05], [-4.19, 2.17, 26.6], [-9.96, 2.75, 26.02]], "relaxed_positions_A": [[-2.59, -0.85, 7.53], [-7.74, 0.31, 8.23], [-3.06, -3.29, 8.32], [-5.02, -4.37, 7.19], [-6.12, -0.93, 9.71], [-5.78, -3.54, 9.49], [-3.69, 0.07, 9.7], [-1.09, -4.25, 9.72], [-4.88, -4.34, 11.78], [-2.44, -3.46, 11.77], [-7.35, -0.03, 11.83], [-2.49, -0.88, 11.86], [-1.27, -4.36, 13.91], [-3.67, 0.0, 13.94], [-6.14, -3.47, 13.94], [-6.1, -0.84, 13.98], [-2.43, -0.84, 16.03], [-7.34, 0.0, 16.07], [-2.47, -3.47, 16.07], [-4.94, -4.36, 16.11], [-6.14, -0.9, 18.16], [-6.14, -3.47, 18.2], [-3.67, 0.0, 18.2], [-1.23, -4.3, 18.24], [-5.01, -4.33, 20.35], [-2.62, -3.44, 20.2], [-7.38, -0.06, 20.32], [-2.47, -0.89, 20.32], [-1.33, -4.43, 22.14], [-3.84, 0.08, 22.25], [-6.14, -3.61, 22.65], [-6.16, -0.94, 22.5], [-2.5, -0.88, 24.16], [-5.39, -6.84, 24.19], [-2.25, -3.5, 24.38], [-4.76, -4.41, 24.82], [-7.52, -7.78, 7.53], [-2.93, -13.56, 8.23], [-5.47, 3.65, 8.32], [-7.43, 2.57, 7.19], [-8.53, 6.0, 9.71], [-8.18, 3.4, 9.49], [-8.62, -6.86, 9.7], [-6.03, -11.19, 9.72], [-7.28, 2.6, 11.78], [-7.37, -10.4, 11.77], [-0.01, -0.03, 11.83], [-7.42, -7.82, 11.86], [-3.68, 2.57, 13.91], [-8.6, -6.93, 13.94], [-8.54, 3.47, 13.94], [-11.03, -7.77, 13.98], [-7.36, -7.77, 16.03], [-9.75, 6.93, 16.07], [-4.87, 3.47, 16.07], [-7.35, 2.57, 16.11], [-8.55, 6.04, 18.16], [-8.54, 3.47, 18.2], [-8.6, -6.93, 18.2], [-6.16, -11.24, 18.24], [-7.25, 2.59, 20.21], [-7.4, -10.3, 20.26], [-12.26, -6.88, 20.31], [-7.47, -7.75, 20.45], [-6.28, -11.24, 22.35], [-8.46, -6.94, 22.77], [-8.68, 3.53, 22.18], [-10.99, -7.73, 22.44], [-7.55, -7.81, 25.05], [-7.96, -0.05, 23.99], [-7.48, -10.34, 24.52], [-7.54, 2.44, 24.28], [-9.93, -0.85, 7.53], [-5.34, -6.63, 8.23], [-10.4, -3.29, 8.32], [-2.62, -11.3, 7.19], [-3.71, -7.87, 9.71], [-3.37, -10.47, 9.49], [-1.28, -6.86, 9.7], [-8.43, -4.25, 9.72], [-2.47, -11.27, 11.78], [-9.78, -3.46, 11.77], [-4.94, -6.97, 11.83], [-9.83, -0.88, 11.86], [-8.61, -4.36, 13.91], [-11.01, 0.0, 13.94], [-3.73, -10.4, 13.94], [-3.69, -7.77, 13.98], [-9.77, -0.84, 16.03], [-4.93, -6.93, 16.07], [-9.81, -3.47, 16.07], [-2.53, -11.3, 16.11], [-3.74, -7.83, 18.16], [-3.73, -10.4, 18.2], [-11.01, 0.0, 18.2], [-8.57, -4.3, 18.24], [-2.5, -11.2, 20.37], [-9.74, -3.57, 20.48], [-4.95, -6.97, 20.34], [-9.83, -0.98, 20.36], [-8.67, -4.34, 22.76], [-10.99, -0.04, 22.45], [-3.75, -10.45, 22.6], [-3.73, -7.8, 22.52], [-10.21, -0.63, 24.8], [-0.14, 0.1, 24.39], [-9.91, -3.24, 24.98], [-2.68, -11.25, 24.88], [-9.96, 3.24, 48.71], [-2.24, 0.41, 48.76], [-5.07, -5.37, 46.6], [-4.41, -11.62, 46.92], [-1.28, -1.6, 46.99], [-5.25, -2.66, 47.02], [-7.13, -6.92, 45.81], [-2.77, -5.91, 45.47], [-8.8, 6.0, 45.39], [-3.36, -1.82, 45.12], [-3.69, 0.44, 43.84], [-3.06, -3.97, 43.77], [-7.43, -4.79, 43.9], [-11.67, -5.55, 43.86], [-0.95, -3.5, 42.4], [-1.69, 0.94, 42.24], [-5.08, -4.47, 42.24], [-4.65, -8.7, 42.08], [-4.94, -6.53, 40.63], [-4.35, -10.87, 40.64], [-1.24, -1.33, 40.63], [-5.53, -2.2, 40.63], [-7.08, -6.97, 39.19], [-2.95, -6.0, 39.03], [-8.69, 5.93, 39.03], [-3.39, -1.76, 38.87], [-3.68, 0.4, 37.43], [-3.09, -3.93, 37.43], [-7.38, -4.8, 37.42], [-11.67, -5.67, 37.42], [-0.95, -3.5, 35.98], [-1.69, 0.94, 35.82], [-5.08, -4.47, 35.82], [-4.65, -8.7, 35.66], [-4.94, -6.53, 34.22], [-4.35, -10.87, 34.22], [-1.24, -1.33, 34.21], [-5.53, -2.2, 34.21], [-7.08, -6.97, 32.77], [-2.95, -6.0, 32.61], [-8.69, 5.93, 32.61], [-3.39, -1.76, 32.45], [-3.73, 0.4, 31.06], [-3.2, -3.92, 31.05], [-7.35, -4.82, 30.96], [-11.5, -5.63, 31.04], [-1.03, -3.61, 29.67], [-1.62, 1.06, 29.66], [-5.16, -4.12, 29.31], [-4.58, -8.59, 29.11], [-4.15, -6.17, 28.14], [-4.64, -10.92, 27.97], [-1.47, -1.25, 28.15], [-6.44, -2.09, 27.66], [-9.01, 5.82, 26.42], [-3.9, -0.74, 26.61], [-5.09, -0.22, 48.71], [-7.12, 3.88, 48.76], [-9.94, -1.91, 46.6], [-9.28, -8.15, 46.92], [-6.15, 1.87, 46.99], [-10.12, 0.81, 47.02], [-2.26, -10.39, 45.81], [-7.65, -2.44, 45.47], [-3.93, 2.53, 45.39], [-8.24, 1.64, 45.12], [-8.56, 3.9, 43.84], [-7.93, -0.5, 43.77], [-2.55, -8.26, 43.9], [-6.8, -9.02, 43.86], [-5.82, -0.03, 42.4], [-6.56, 4.4, 42.24], [-9.96, -1.0, 42.24], [-9.52, -5.23, 42.08], [-9.82, -3.06, 40.63], [-9.23, -7.4, 40.64], [-6.12, 2.13, 40.63], [-10.41, 1.27, 40.63], [-2.21, -10.43, 39.19], [-7.82, -2.53, 39.03], [-3.82, 2.46, 39.03], [-8.26, 1.7, 38.87], [-8.55, 3.87, 37.43], [-7.96, -0.46, 37.43], [-2.51, -8.27, 37.42], [-6.8, -9.14, 37.42], [-5.82, -0.03, 35.98], [-6.56, 4.4, 35.82], [-9.96, -1.0, 35.82], [-9.52, -5.23, 35.66], [-9.82, -3.06, 34.22], [-9.23, -7.4, 34.22], [-6.12, 2.13, 34.21], [-10.41, 1.27, 34.21], [-2.21, -10.43, 32.77], [-7.82, -2.53, 32.61], [-3.82, 2.46, 32.61], [-8.26, 1.7, 32.45], [-8.58, 3.88, 31.01], [-7.99, -0.48, 31.01], [-2.39, -8.29, 30.94], [-6.72, -9.11, 30.99], [-5.83, -0.09, 29.63], [-6.49, 4.23, 29.5], [-9.87, -1.03, 29.22], [-9.48, -5.18, 29.11], [-9.39, -3.06, 27.4], [-9.6, -7.59, 28.11], [-6.8, 1.92, 27.89], [-1.42, -5.83, 27.82], [-4.19, 2.13, 26.66], [-9.77, 3.07, 26.05]], "largest_force_eV_per_A": 0.031}, "notes_on_the_results": {"known_limit": "Our DFT code often warns that a k-mesh, which is shifted off Γ, lacks the crystal's symmetry. For 107 bulk crystals with that warning, the HSE06 gaps were within 0.1 eV of VASP's. Its effect on the slabs is untested. ", "warnings": ["ZnSnSb₂'s bare levels, and so the dipole, are those of its partly filled plane, and may be far from a real surface's. So may the line-up, where the crystals hardly bond.", "r²SCAN all but closes ZnSnSb₂'s gap, so its edges are less sure.", "The joined cell has rearranged, moving an atom of Sb in ZnSnSb₂ by 2.0 Å, and another search could end elsewhere.", "Alone, the slab of ZnSnSb₂ has rearranged, moving an atom of Zn by 1.3 Å, much as in the joined cell. Its bare levels are that slab's, and the work is measured against it."]}, "run_times": ["structure search with the learned potential PET-MAD and D3 (220 atoms): 502 s on 16 vCPUs (AMD EPYC).", "r²SCAN+rVV10 potentials and edges of a bulk crystal in our DFT code, 2 runs (8 atoms): 8 to 10 s each on 16 vCPUs (AMD EPYC).", "HSE06 band edges of a bulk crystal in our DFT code, 2 runs (8 atoms): 17 to 34 s each on 16 vCPUs (AMD EPYC, Intel Xeon).", "r²SCAN+rVV10 relaxation of a slab in our DFT code, 3 runs (108 to 220 atoms): 244 to 2,066 s each on 16 vCPUs (Intel Xeon).", "r²SCAN+rVV10 single point of a slab in our DFT code, 3 runs (108 to 220 atoms): 190 to 536 s each on 16 vCPUs (Intel Xeon)."]}